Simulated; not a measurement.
{"series": "The midpoint of the slip by 1/6[1 1 -2] on (1 1 1) in fcc Ag(1−x)Cu(x)", "what_changes": "the composition", "about": "These values are gathered from the members' own records, and the series may have further members that aren't given here. A pair of members is compared in the methods that have both. The methods disagree on it if two put it in opposite orders, each by more than any stated margin, and it's otherwise too close to tell if one is within that margin. Signs are counted likewise. A percentage is null where the mean size is within the margin. Agreement between methods doesn't show that they're right.", "quantities": [{"quantity": "the fault's energy, in mJ/m²", "methods_and_checks": ["r²SCAN relaxed a member in our DFT code, with plane waves and PAW, and any other functional is a single point on that structure, scaled to its own volume but for HSE06 and TASK. The energy of slip hasn't been checked against measurements."], "members": [{"member": "x = 0", "r2SCAN": 101.0, "PBEsol": 118.0, "RPBE": 82.6}, {"member": "x = 0.083", "note": "Its 3 quasirandom cells span 0.4 mJ/m².", "r2SCAN": 97.2, "PBEsol": 113.0, "RPBE": 79.7}, {"member": "x = 0.25", "note": "Its 3 quasirandom cells span 5.7 mJ/m².", "r2SCAN": 94.7, "PBEsol": 109.0, "RPBE": 79.1, "r2SCAN in VASP": 94.8}], "agreement": {"margin": 3.0, "all methods": {"on_each_member's_sign": {"agree": 3, "disagree": 0}, "on_each_pair's_order": {"agree": 1, "disagree": 0, "too_close_to_tell": 2}}, "PBEsol against r2SCAN": {"on_each_member's_sign": {"agree": 3, "disagree": 0}, "on_each_pair's_order": {"agree": 2, "disagree": 0, "too_close_to_tell": 1}, "mean_difference": 15.7, "mean_absolute_difference_as_percent_of_the_mean_size": 16.1, "mean_absolute_difference_in_changes_between_members_as_percent_of_their_mean_size": 42.9}, "RPBE against r2SCAN": {"on_each_member's_sign": {"agree": 3, "disagree": 0}, "on_each_pair's_order": {"agree": 1, "disagree": 0, "too_close_to_tell": 2}, "mean_difference": -17.2, "mean_absolute_difference_as_percent_of_the_mean_size": 17.6, "mean_absolute_difference_in_changes_between_members_as_percent_of_their_mean_size": 44.4}}}]}